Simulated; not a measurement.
{"formula": "Nb3SiS6", "space_group": "P6_322", "property": "orbital make-up of the electronic states", "method": {"name": "r²SCAN, with Löwdin's projections of the states", "program": "our DFT code", "known_error": "In our tests on 61 crystals, our DFT code and VASP agreed within 0.05 eV on a centre and 1 point on a share nine times in ten, but another choice of orbitals often changes a share by 10 to 60% of itself, and typically moves a centre by 0.1 eV, or by 0.3 for an early metal's d and 0.7 for a metal's p."}, "notes": ["Our DFT code projects the states on free atoms' orbitals, made orthogonal by Löwdin's method, and our own script averages over energy, so counts and shares are approximate.", "A shell's centre is the mean energy of the middle 80% of its filled states, over all its element's atoms, and its marks are the means around their 10% and 90% points. Its count includes its share of the bonds, so a formally empty shell has one too.", "Energies are from the Fermi level, and states are counted down to −17 eV. A shell may have gaps between its marks, so its centre is a mean and needn't be a level. Weight in a distant band can pull a mark far out, and the centre too.", "Densities of states are of both spins, and are converged to about 5%, except beside narrow peaks and in dips. Those at the Fermi level are averaged over about 0.1 eV, so beside a steep edge they take in its tail.", "The rest of the states lies in shells that aren't named, such as most elements' outer s, or in no orbital, as between the atoms. Most metals' empty p shells aren't projected on, so their neighbours' counts and shares take in part of that weight."], "values": {"filled_shells": {"Nb 4d": {"electrons_per_atom": 4.2, "centre_eV": -3.03, "lower_mark_eV": null, "upper_mark_eV": -0.4}, "Si 3p": {"electrons_per_atom": 2.0, "centre_eV": null, "lower_mark_eV": null, "upper_mark_eV": -2.9}, "S 3p": {"electrons_per_atom": 4.4, "centre_eV": -4.04, "lower_mark_eV": -6.5, "upper_mark_eV": -2.1}}, "states_at_the_fermi_level_per_eV_per_atom": 0.27, "mean_states_per_eV_per_atom_in_ranges_from_the_fermi_level": {"−1.5 to 0 eV": 0.47, "−0.3 to 0 eV": 0.43, "0 to 0.3 eV": 0.17, "0 to 1.5 eV": 0.072}, "shares_at_the_fermi_level_percent": {"Nb 4d": 62, "S 3p": 18, "Si 3p": 2, "the rest": 18}, "states_at_the_fermi_level_per_eV_per_atom_of_its_element": {"Nb 4d": 0.56, "Si 3p": 0.054, "S 3p": 0.081}}, "structure": {"cell": {"a": 5.784, "c": 12.568}, "sites": [["Nb", "2a", 0, 0, 0], ["Nb", "4f", "1/3", "2/3", 0.5054], ["Si", "2c", "1/3", "2/3", 0.25], ["S", "12i", 0.0088, 0.339, 0.3747]], "relaxed_in": "r²SCAN", "starting_structure": "a guess, made by putting other elements into another crystal's structure, and relaxing or resizing it with learned potentials"}, "ground_state": {"method": "r²SCAN", "program": "our DFT code", "energy_above_hull_meV_per_atom": 92, "magnetic_order": "none"}, "notes_on_the_results": {"notes": ["Part of Si 3p lies far down, among the s bands, which pull its lower mark down to −14.0 eV, and can pull its centre too, which comes out at −7.25 eV, so neither is given as a value.", "Part of Nb 4d lies far down, among the s bands, which pull its lower mark down to −9.2 eV, so that isn't given as a value.", "Within 1.5 eV of the Fermi level the density of states, per eV and atom and averaged over about 0.1 eV, is highest (0.77) at −0.85 eV. It stays above half of that from −1.18 to −0.08 eV. Unaveraged, it is under 0.002, as in a gap or a very light band, from about −1.71 to −1.31 eV."]}, "run_times": {"this_property": ["Our DFT code, r²SCAN single point with density of states (20 atoms, 147 k-points, 1,014-point k-mesh for the density of states): 43 s on 16 vCPUs (AMD EPYC)."]}}